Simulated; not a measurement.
{"series": "Reactions with BCl3 in the gas: exchange of ligands, by its B–Cl, at a precursor's I", "what_changes": "the precursor, which may be a fragment of one or the product of its earlier exchanges, and may never have been made", "about": "These values are gathered from the members' own records, and the series may have further members that aren't given here. A pair of members is compared in the methods that have both. The methods disagree on it if two put it in opposite orders, each by more than any stated margin, and it's otherwise too close to tell if one is within that margin. Signs are counted likewise. A percentage is null where the mean size is within the margin. Agreement between methods doesn't show that they're right.", "quantities": [{"quantity": "the reaction's enthalpy at 298 K, in kJ/mol", "methods_and_checks": ["Single points in def2-TZVPD in PySCF, on ωB97X-D3(BJ) structures (or in a few cases ωB97X-V's) that the learned potential OrbMol-v2 proposed, with harmonic thermal terms. Each is one reaction of free molecules in the gas, which was listed by rule, and the pair may react faster in another way. Against measurements on small molecules, ωB97M-V missed three of our five marks. Its reaction enthalpies are off by 7 kJ/mol on average (8%) in 27 cases with no transition metal, which passed, and by 20 (24%) in 14 with one, which missed. Its 16 rates of abstraction are off threefold on average, which passed. Its 12 other rates are off twentyfold, and their changes between like cases by 106%, which missed. The worst are its only two of transition metals: Ti(NMe2)4 with NH3 is ten million times too slow, for no known reason, and Fe(CO)4 with H2, which changes spin, 20,000 times too fast. Its 20 activation energies are off by 7 kJ/mol (42%), which missed. In that order CCSD(T), which lacks that Ti case, is off by 6%, 16%, elevenfold, eightfold and 21%. Four more cases have no calculated rate. Nearly all the rates are of silanes and germanes, and none is of Mo, W, Ru, Rh or Ir, nor of an exchange between centres, a silylation, an addition to an oxo or a transfer of O."], "members": [{"member": "CuI + BCl3 → CuCl + BCl2I", "ωB97M-V": 71.4, "PW6B95-D3(BJ)": 73.0, "PBE0-D3(BJ)": 71.5, "r²SCAN-D4": 70.1}, {"member": "HfI4 + BCl3 → HfClI3 + BCl2I", "ωB97M-V": 11.8, "PW6B95-D3(BJ)": 15.0, "PBE0-D3(BJ)": 13.6, "r²SCAN-D4": 10.5}, {"member": "MoI4 + BCl3 → MoClI3 + BCl2I (MoI4 as a triplet) (MoClI3 as a triplet)", "ωB97M-V": 33.8, "PW6B95-D3(BJ)": 39.4, "PBE0-D3(BJ)": 36.9, "r²SCAN-D4": 34.6}, {"member": "MoO2I2 + BCl3 → MoO2ClI + BCl2I", "note": "Its own record has doubts.", "ωB97M-V": 28.4, "PW6B95-D3(BJ)": 31.5, "PBE0-D3(BJ)": 29.5, "r²SCAN-D4": 27.6}, {"member": "NbI5 + BCl3 → NbClI4 + BCl2I", "ωB97M-V": 16.3, "PW6B95-D3(BJ)": 24.4, "PBE0-D3(BJ)": 21.3, "r²SCAN-D4": 15.1}, {"member": "TaI5 + BCl3 → TaClI4 + BCl2I", "ωB97M-V": 9.5, "PW6B95-D3(BJ)": 16.8, "PBE0-D3(BJ)": 14.1, "r²SCAN-D4": 8.1}, {"member": "TiI4 + BCl3 → TiClI3 + BCl2I", "note": "Its own record has doubts.", "ωB97M-V": 16.3, "PBE0-D3(BJ)": 19.1, "r²SCAN-D4": 17.1}], "agreement": {"margin": 4.0, "all methods": {"on_each_member's_sign": {"agree": 7, "disagree": 0}, "on_each_pair's_order": {"agree": 19, "disagree": 0, "too_close_to_tell": 2}}, "PBE0-D3(BJ) against ωB97M-V": {"on_each_member's_sign": {"agree": 7, "disagree": 0}, "on_each_pair's_order": {"agree": 19, "disagree": 0, "too_close_to_tell": 2}, "mean_difference": 2.64, "mean_absolute_difference_as_percent_of_the_mean_size": 9.9, "mean_absolute_difference_in_changes_between_members_as_percent_of_their_mean_size": 9.5}, "r²SCAN-D4 against ωB97M-V": {"on_each_member's_sign": {"agree": 7, "disagree": 0}, "on_each_pair's_order": {"agree": 19, "disagree": 0, "too_close_to_tell": 2}, "mean_difference": -0.629, "mean_absolute_difference_as_percent_of_the_mean_size": 4.1, "mean_absolute_difference_in_changes_between_members_as_percent_of_their_mean_size": 4.7}, "PW6B95-D3(BJ) against ωB97M-V": {"on_each_member's_sign": {"agree": 6, "disagree": 0}, "on_each_pair's_order": {"agree": 14, "disagree": 0, "too_close_to_tell": 1}, "mean_difference": 4.82, "mean_absolute_difference_as_percent_of_the_mean_size": 16.9, "mean_absolute_difference_in_changes_between_members_as_percent_of_their_mean_size": 12.3}}}, {"quantity": "the enthalpy of the fastest path's highest saddle over the free reactants at 298 K, in kJ/mol", "methods_and_checks": ["Single points in def2-TZVPD in PySCF, on ωB97X-D3(BJ) structures (or in a few cases ωB97X-V's) that the learned potential OrbMol-v2 proposed, with harmonic thermal terms. Each is one reaction of free molecules in the gas, which was listed by rule, and the pair may react faster in another way. Against measurements on small molecules, ωB97M-V missed three of our five marks. Its reaction enthalpies are off by 7 kJ/mol on average (8%) in 27 cases with no transition metal, which passed, and by 20 (24%) in 14 with one, which missed. Its 16 rates of abstraction are off threefold on average, which passed. Its 12 other rates are off twentyfold, and their changes between like cases by 106%, which missed. The worst are its only two of transition metals: Ti(NMe2)4 with NH3 is ten million times too slow, for no known reason, and Fe(CO)4 with H2, which changes spin, 20,000 times too fast. Its 20 activation energies are off by 7 kJ/mol (42%), which missed. In that order CCSD(T), which lacks that Ti case, is off by 6%, 16%, elevenfold, eightfold and 21%. Four more cases have no calculated rate. Nearly all the rates are of silanes and germanes, and none is of Mo, W, Ru, Rh or Ir, nor of an exchange between centres, a silylation, an addition to an oxo or a transfer of O."], "members": [{"member": "HfI4 + BCl3 → HfClI3 + BCl2I", "ωB97M-V": 24.7, "PW6B95-D3(BJ)": 21.6, "PBE0-D3(BJ)": 21.2, "r²SCAN-D4": 31.6}, {"member": "MoI4 + BCl3 → MoClI3 + BCl2I (MoI4 as a triplet) (MoClI3 as a triplet)", "ωB97M-V": 34.1, "PW6B95-D3(BJ)": 34.1, "PBE0-D3(BJ)": 31.3, "r²SCAN-D4": 47.1}, {"member": "MoO2I2 + BCl3 → MoO2ClI + BCl2I", "note": "Its own record has doubts.", "ωB97M-V": 59.8, "PW6B95-D3(BJ)": 60.5, "PBE0-D3(BJ)": 57.5, "r²SCAN-D4": 66.7}, {"member": "NbI5 + BCl3 → NbClI4 + BCl2I", "ωB97M-V": 20.9, "PW6B95-D3(BJ)": 15.3, "PBE0-D3(BJ)": 17.5, "r²SCAN-D4": 29.1}, {"member": "TaI5 + BCl3 → TaClI4 + BCl2I", "ωB97M-V": 13.2, "PW6B95-D3(BJ)": 8.9, "PBE0-D3(BJ)": 10.7, "r²SCAN-D4": 22.8}, {"member": "TiI4 + BCl3 → TiClI3 + BCl2I", "note": "Its own record has doubts.", "ωB97M-V": 53.3, "PBE0-D3(BJ)": 46.3, "r²SCAN-D4": 59.8}], "agreement": {"margin": 4.0, "all methods": {"on_each_member's_sign": {"agree": 6, "disagree": 0}, "on_each_pair's_order": {"agree": 14, "disagree": 0, "too_close_to_tell": 1}}, "PBE0-D3(BJ) against ωB97M-V": {"on_each_member's_sign": {"agree": 6, "disagree": 0}, "on_each_pair's_order": {"agree": 14, "disagree": 0, "too_close_to_tell": 1}, "mean_difference": -3.58, "mean_absolute_difference_as_percent_of_the_mean_size": 10.4, "mean_absolute_difference_in_changes_between_members_as_percent_of_their_mean_size": 8.0}, "r²SCAN-D4 against ωB97M-V": {"on_each_member's_sign": {"agree": 6, "disagree": 0}, "on_each_pair's_order": {"agree": 14, "disagree": 0, "too_close_to_tell": 1}, "mean_difference": 8.52, "mean_absolute_difference_as_percent_of_the_mean_size": 24.8, "mean_absolute_difference_in_changes_between_members_as_percent_of_their_mean_size": 12.3}, "PW6B95-D3(BJ) against ωB97M-V": {"on_each_member's_sign": {"agree": 5, "disagree": 0}, "on_each_pair's_order": {"agree": 9, "disagree": 0, "too_close_to_tell": 1}, "mean_difference": -2.46, "mean_absolute_difference_as_percent_of_the_mean_size": 9.0, "mean_absolute_difference_in_changes_between_members_as_percent_of_their_mean_size": 15.9}}}]}